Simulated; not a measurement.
{"formula": "GaSnO(BO3)", "space_group": "Pnma", "property": "dielectric response", "method": {"name": "r²SCAN perturbation theory, at 0 K", "program": "dft", "known_error": "In our tests against measurements, in r²SCAN, electronic permittivities of main-group and closed-shell compounds were typically 4% too high (65 crystals), and static ones under 20 were 4% off (85, mostly measured at room temperature)."}, "notes": ["The indices and the reflectance, at normal incidence, hold well below the gap and above the vibrations, and the polarisability is by Clausius and Mossotti's relation. A single permittivity is a mean over directions, and the single index and the reflectance follow from the mean electronic permittivity. The principal indices are listed lowest first, and the birefringence is their spread.", "Tensors have x along a and y in the plane of a and b, and a Born tensor is that of the atom at its site's listed position, with a row for each direction of the field. An element's sites are numbered in the structure's order.", "The listed frequencies are harmonic, at Γ and transverse, with each degenerate set given once. Stability away from Γ wasn't calculated.", "The values leave out spin–orbit coupling.", "The remaining notes are on the crystal's structure and ground state.", "The gap in r²SCAN is typically 20 to 30% too narrow, by our tests."], "caution": "Some of these results are doubtful; see the notes after them.", "structure": {"cell": {"a": 7.317, "b": 5.842, "c": 7.918}, "sites": [["Ga", "4a", 0, 0, 0], ["Sn", "4c", 0.0953, 0.25, 0.3589], ["B", "4c", 0.278, 0.25, 0.7699], ["O", "4c", 0.1655, 0.25, 0.908], ["O", "4c", 0.4018, 0.25, 0.3738], ["O", "8d", 0.1637, 0.5456, 0.2001]], "relaxed_in": "r²SCAN", "starting_structure": "a guess, made by putting other elements into another crystal's structure, and relaxing or resizing it with learned potentials"}, "values": {"static_permittivity": 12.3, "electronic_permittivity": 4.12, "ionic_permittivity": 8.23, "refractive_index": 2.03, "principal_refractive_indices": [1.969, 2.001, 2.114], "birefringence": 0.144, "reflectance_below_the_gap": 0.115, "electronic_polarisability_Å3_per_formula_unit": 10.3, "static_permittivity_tensor": [[16.6, 0, 0], [0, 10.4, 0], [0, 0, 10.0]], "electronic_permittivity_tensor": [[3.88, 0, 0], [0, 4.47, 0], [0, 0, 4.01]], "born_charges_e": [{"site": "Ga", "mean": 3.32, "tensor": [[3.04, 0.13, -0.1], [0.07, 3.36, 0.11], [-0.04, -0.04, 3.56]]}, {"site": "Sn", "mean": 2.98, "tensor": [[3.37, 0, 0.49], [0, 2.8, 0], [0.3, 0, 2.76]]}, {"site": "B", "mean": 2.35, "tensor": [[1.71, 0, -1.15], [0, 3.4, 0], [-0.73, 0, 1.95]]}, {"site": "O1", "mean": -1.99, "tensor": [[-2.16, 0, 1.03], [0, -1.82, 0], [0.79, 0, -1.99]]}, {"site": "O2", "mean": -2.28, "tensor": [[-2.9, 0, 0.58], [0, -1.73, 0], [0.24, 0, -2.22]]}, {"site": "O3", "mean": -2.19, "tensor": [[-1.53, -0.58, -0.39], [-0.77, -3.0, 0.3], [-0.17, 0.08, -2.03]]}], "infrared_active_frequencies_cm-1": [101, 101, 106, 120, 160, 161, 195, 207, 222, 241, 254, 256, 305, 315, 324, 329, 335, 335, 383, 408, 425, 459, 558, 582, 588, 646, 646, 663, 690, 694, 956, 964, 1232, 1282, 1286], "permittivity_that_each_adds": [0.0, 0.89, 0.34, 1.44, 0.01, 0.15, 0.11, 0.18, 0.01, 0.27, 0.03, 0.38, 0.79, 0.13, 0.57, 0.03, 1.27, 0.19, 0.57, 0.0, 0.02, 0.05, 0.07, 0.11, 0.07, 0.03, 0.01, 0.01, 0.06, 0.03, 0.0, 0.0, 0.24, 0.08, 0.08], "other_optical_frequencies_cm-1": [84, 88, 100, 107, 107, 124, 129, 152, 157, 208, 210, 219, 224, 229, 244, 287, 314, 320, 321, 332, 343, 353, 371, 374, 394, 411, 440, 509, 511, 544, 561, 572, 647, 650, 654, 678, 692, 693, 717, 951, 963, 1222, 1228, 1231, 1252, 1347], "highest_polar_longitudinal_frequency_cm-1": 1336}, "ground_state": {"method": "r²SCAN", "program": "dft", "energy_above_hull_meV_per_atom": 0, "magnetic_order": "none"}, "notes_on_the_results": {"notes": ["The k-mesh may be coarse for the vibrations. It wasn't refined further, since a small error in their forces would change the static permittivity by under 4%.", "Of the 8.23 that the ions add to the mean permittivity, 1.44 comes from the vibration at 120 cm⁻¹ (kinetic energy 51% Sn, 30% Ga and 17% O), 1.27 from that at 335 cm⁻¹ (71% O and 16% Ga) and 0.89 from that at 101 cm⁻¹ (79% Sn). The polar vibrations' mean frequency, weighted by what each adds and taken over inverse squares, is 173 cm⁻¹.", "The lowest optical vibration's kinetic energy is 94% Sn, and the highest one's 71% B and 29% O.", "The structure's symmetry forbids piezoelectricity."]}, "run_times": {"this_property": ["r²SCAN DFPT Γ-point phonons, permittivity and Born charges with their ground state (28 atoms, 36 k-points, further k-points of its own for the field's response): 55 s on 16 vCPUs (AMD EPYC)."]}}